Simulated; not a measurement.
{"material": "amorphous Si₈₁Ta₁₉ oxide", "family": "silicate, aluminate and oxynitride glasses", "design": {"Al": 0, "Mg": 0, "Sr": 0, "La": 0, "Y": 0, "Sc": 0, "Ta": 19, "Ti": 0, "nitrogen": 0}, "nominal_atomic_percent": {"Si": 26.17, "Ta": 6.14, "O": 67.69}, "method": "One small cell of this glass, which a learned potential quenched from the melt. r²SCAN in the DFT code relaxed the atoms without spin, in a cell whose volume the potential had set, and HSE06 was run on the result. A gap lies between a cell's highest filled and lowest empty levels at Γ, so tail and defect states count. The formation energy is from the elements' crystals and O₂ and N₂ molecules, with no correction. The quench is many orders of magnitude faster than any real melt's, and the glass has no hydrogen or pores, so a deposited film may be denser or lighter. This composition may crystallise or unmix when it is really melted.", "check_against_measurements": "None of these values has been checked against measurements.", "atoms_in_the_cell": {"O": 55, "Si": 20, "Ta": 6}, "shows_crystalline_order": false, "formation_energy_ev_per_atom": -2.929, "r2scan_gap_ev": 3.802, "hse06_gap_ev": 4.926, "relaxation": {"converged": true, "steps": 9, "energy_change_ev": -0.215, "largest_force_left_ev_per_angstrom": 0.032}, "structure_from_the_learned_potential": {"cubic_cell_side_angstrom": 10.798, "positions_angstrom": {"O": [[6.472, 5.775, 10.366], [4.901, 2.494, 9.661], [4.911, 7.848, 10.489], [2.5, 6.806, 10.2], [2.936, 8.897, 0.955], [9.023, 8.405, 5.06], [8.478, 8.429, 9.671], [7.844, 1.647, 5.86], [6.733, 3.984, 8.48], [9.219, 1.171, 1.042], [1.037, 10.656, 8.105], [6.112, 6.52, 7.84], [10.238, 3.122, 6.448], [7.395, 2.262, 10.378], [5.225, 6.149, 1.788], [7.74, 10.476, 4.162], [7.281, 10.421, 0.223], [9.863, 5.938, 5.515], [5.601, 2.644, 4.132], [6.658, 1.515, 1.983], [3.898, 7.258, 5.731], [8.511, 5.931, 8.759], [0.728, 6.623, 1.364], [6.544, 1.325, 8.073], [10.717, 7.051, 9.731], [6.092, 5.008, 5.494], [7.484, 9.98, 6.735], [0.953, 4.705, 10.316], [2.661, 9.696, 3.544], [7.165, 7.898, 1.058], [4.055, 1.039, 2.673], [2.175, 7.005, 3.628], [3.493, 0.677, 8.414], [9.736, 7.776, 7.446], [1.003, 0.158, 1.295], [4.852, 3.458, 1.758], [3.008, 9.021, 9.018], [0.752, 8.033, 5.594], [4.025, 3.495, 6.152], [9.13, 0.843, 8.05], [3.761, 0.441, 0.217], [6.5, 8.156, 5.189], [4.233, 4.86, 3.871], [2.745, 5.115, 1.846], [1.619, 4.387, 5.59], [2.854, 9.627, 6.446], [10.345, 0.556, 5.717], [10.146, 0.115, 3.195], [0.241, 2.604, 8.931], [2.435, 2.488, 10.231], [0.498, 4.903, 3.297], [9.524, 9.374, 1.103], [9.568, 2.91, 3.931], [1.843, 1.969, 6.61], [2.331, 4.081, 8.129]], "Si": [[7.751, 0.734, 7.206], [7.616, 1.15, 0.71], [7.69, 9.3, 5.265], [2.46, 3.454, 6.624], [4.277, 4.901, 2.251], [10.054, 7.522, 5.904], [3.333, 8.175, 10.339], [4.992, 3.904, 4.932], [10.192, 10.782, 1.606], [2.593, 10.186, 7.958], [8.116, 9.024, 0.338], [3.65, 1.505, 9.803], [1.023, 6.288, 10.605], [1.534, 5.93, 2.601], [5.277, 2.113, 2.608], [1.483, 3.499, 9.415], [6.962, 5.519, 8.866], [9.367, 7.302, 8.924], [6.406, 2.531, 9.127], [5.937, 6.94, 0.551]], "Ta": [[2.805, 10.592, 1.775], [2.455, 8.424, 4.943], [0.086, 1.416, 7.418], [5.633, 6.748, 6.05], [10.593, 4.266, 4.995], [9.11, 1.133, 4.475]]}}, "structure_relaxed_by_dft": {"cubic_cell_side_angstrom": 10.798, "positions_angstrom": {"O": [[6.506, 5.771, 10.369], [4.998, 2.419, 9.754], [4.922, 7.826, 10.439], [2.484, 6.855, 10.198], [3.014, 8.883, 1.004], [9.036, 8.372, 5.053], [8.4, 8.413, 9.664], [7.895, 1.604, 5.812], [6.766, 3.951, 8.498], [9.183, 1.123, 1.218], [1.053, 10.669, 8.097], [6.1, 6.47, 7.828], [10.301, 3.158, 6.502], [7.511, 2.218, 10.351], [5.173, 6.147, 1.742], [7.749, 10.429, 4.121], [7.275, 10.418, 0.231], [9.878, 5.93, 5.64], [5.569, 2.645, 4.104], [6.607, 1.531, 1.941], [3.894, 7.229, 5.737], [8.525, 5.94, 8.712], [0.73, 6.683, 1.364], [6.554, 1.313, 8.038], [10.682, 7.103, 9.764], [6.079, 5.008, 5.458], [7.508, 9.957, 6.708], [0.94, 4.764, 10.279], [2.618, 9.708, 3.592], [7.128, 7.899, 1.076], [4.025, 1.033, 2.662], [2.176, 7.047, 3.62], [3.515, 0.724, 8.407], [9.753, 7.864, 7.473], [0.981, 0.108, 1.306], [4.789, 3.46, 1.747], [3.018, 9.091, 9.059], [0.76, 8.055, 5.622], [4.024, 3.508, 6.146], [9.126, 0.845, 8.023], [3.599, 0.477, 0.212], [6.532, 8.1, 5.188], [4.209, 4.872, 3.851], [2.694, 5.137, 1.841], [1.638, 4.283, 5.45], [2.87, 9.613, 6.47], [10.367, 0.583, 5.705], [10.214, 10.752, 3.261], [0.277, 2.586, 8.969], [2.519, 2.628, 10.174], [0.427, 5.021, 3.325], [9.502, 9.332, 1.085], [9.63, 2.881, 3.958], [1.845, 1.955, 6.652], [2.264, 4.15, 8.041]], "Si": [[7.765, 0.718, 7.158], [7.628, 1.133, 0.734], [7.714, 9.284, 5.233], [2.444, 3.436, 6.582], [4.232, 4.906, 2.23], [10.058, 7.519, 5.939], [3.352, 8.2, 10.344], [4.963, 3.906, 4.903], [10.176, 10.699, 1.678], [2.611, 10.23, 7.965], [8.084, 9.011, 0.338], [3.652, 1.543, 9.801], [1.01, 6.335, 10.61], [1.498, 5.964, 2.605], [5.233, 2.117, 2.58], [1.491, 3.567, 9.366], [6.986, 5.499, 8.865], [9.347, 7.33, 8.924], [6.473, 2.482, 9.141], [5.929, 6.93, 0.537]], "Ta": [[2.781, 10.573, 1.792], [2.457, 8.423, 4.958], [0.087, 1.434, 7.464], [5.63, 6.729, 6.043], [10.579, 4.257, 5.015], [9.17, 1.093, 4.443]]}}, "run_times": ["a learned potential's quench at 7 K/ps in LAMMPS, 4 melts to a run, 4 runs (399 to 403 atoms): 3,870 to 5,503 s each on 4 vCPUs (AMD EPYC).", "a learned potential's quench of 6 small cells in LAMMPS (77 atoms): 165 s on 4 vCPUs (AMD EPYC).", "r²SCAN relaxation, 6 runs (77 to 81 atoms): 23 to 76 s each on 16 vCPUs (AMD EPYC, Intel Xeon).", "r²SCAN single point, 6 runs (77 to 81 atoms): 6 to 12 s each on 16 vCPUs (AMD EPYC, Intel Xeon).", "HSE06 single point, 6 runs (77 to 81 atoms): 13 to 21 s each on 16 vCPUs (AMD EPYC, Intel Xeon)."]}